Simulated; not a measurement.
{"property": "segregation of a dopant, solute or vacancy to a planar fault", "host": "GaAs", "host_structure": "zinc-blende", "fault": "intrinsic stacking fault on (1 1 1)", "guest": "Be on a site of Ga, at a charge of −1", "series": ["Guests on sites of Ga at the intrinsic stacking fault on (1 1 1) in zinc-blende GaAs"], "definition": "A segregation energy is that of the cell with the guest at a site, less that with it at the reference, 12.7 Å from the fault's middle. A negative one means that the fault binds the guest. The cell has a uniform background of opposite charge, and no free carriers. The record is for this charge alone, which needn't be the stable one. The fault is polar: in r²SCAN an electron's potential energy steps by +0.002 eV across it, as the height rises towards the cation face. So a negative guest lies 0.002 eV higher anywhere above the fault, until free carriers screen the step. Its energies are shifted to count from the crystal on the other side, with the repeated cell's own field taken out. Every method takes r²SCAN's step, so they agree more than they otherwise would. ", "method": "r²SCAN in VASP 6.6.1, with plane waves and PAW, in a fixed periodic cell of 192 sites, in which the faults lie 26 Å apart and the guest 13.9 Å from its images. The learned potential PET-MAD, which knows no charge, relaxed 20 starts, with the guest or its neighbours pushed off each site. r²SCAN relaxed every atom, from each ideal site, shaken and without symmetry. It took the PAW files As, Ga and Be, and our own optimiser moved the atoms. Any Bader charges are critic2's, on VASP's grid, and any moments are within the PAW spheres. The plane waves had a cutoff of 350 eV, with Gaussian smearing of 0.01 eV, and energies are taken to zero width. The k-mesh was 2×2×1, shifted off Γ. Each final structure was run with and without spin, unless it had closed shells and a gap of over 0.4 eV, and the lower state kept. HSE06 and PBEsol repeated the main sites as single points on r²SCAN's structures, at 350 and 350 eV. The structures were scaled by 1.002 for PBEsol, which brings the pure host to that functional's own volume. HSE06 began from r²SCAN's spin, at the one k-point (¼, ¼, ¼) and with a coarser grid for the orbitals, and its energies add r²SCAN's change from those to its own mesh and grid. There is no spin–orbit coupling, and no vibration or temperature. Neighbours are listed out to 3.00 Å, or to 1.22 times the nearest one's distance if that is more. The clean fault's and the perfect crystal's values are from smaller cells, with their own meshes and cutoffs. VASP's warning BRMIX is harmless where it comes from starting a charged cell with neutral atoms' densities.", "known_errors": "No segregation energy has been checked against a measurement. Wider or longer cells moved ten guests' energies by 0.003 eV (3%) on average, and at most by 0.019. A search with about three times the starts, and harder shakes, changed one of 32 cases drawn at random by over 0.01 eV: an interstitial H, by 0.08. None of those guests had a lone pair. Any checks and tests that are quoted were made in another program, our DFT code, on like cells. On 33 cases in semiconductors, the two programs' segregation energies differed on average by 0.005 eV (2%) in r²SCAN and 0.004 (2%) in HSE06, and at most by 0.04 of 1.5 eV.", "segregation_energy_on_the_site_nearest_the_fault's_middle_eV": {"r2SCAN": 0.043, "HSE06": 0.038, "PBEsol": 0.041}, "agreement": "The methods agree on the sign. They span 0.005, or 12% of their mean size.", "lowest_site_near_the_fault": {"height_ang": 3.7, "segregation_energy_eV": {"r2SCAN": 0.017, "HSE06": 0.015, "PBEsol": 0.014}}, "sites": [{"height_ang": 0.41, "segregation_energy_eV": {"r2SCAN": 0.043, "HSE06": 0.038, "PBEsol": 0.041}, "r2SCAN": {"without_the_guest": {"stacking": "hexagonal", "neighbours_ang": "3 As at 2.459, 1 As at 2.467"}, "neighbours_ang": "3 As at 2.297, 1 As at 2.313", "move_off_the_site_ang": 0.01, "bader_charge_e": 1.5, "gap_on_a_mesh_that_misses_the_band_edges_eV": 1.61}}, {"height_ang": -2.88, "segregation_energy_eV": {"r2SCAN": 0.028, "HSE06": 0.025, "PBEsol": 0.031}, "r2SCAN": {"without_the_guest": {"stacking": "hexagonal", "neighbours_ang": "3 As at 2.458, 1 As at 2.467"}, "neighbours_ang": "3 As at 2.296, 1 As at 2.316", "move_off_the_site_ang": 0.0, "bader_charge_e": 1.5, "gap_on_a_mesh_that_misses_the_band_edges_eV": 1.63}}, {"height_ang": 3.7, "segregation_energy_eV": {"r2SCAN": 0.017, "HSE06": 0.015, "PBEsol": 0.014}, "r2SCAN": {"without_the_guest": {"stacking": "cubic", "neighbours_ang": "4 As at 2.457"}, "neighbours_ang": "4 As at 2.294", "move_off_the_site_ang": 0.01, "bader_charge_e": 1.5, "gap_on_a_mesh_that_misses_the_band_edges_eV": 1.63}}, {"height_ang": 10.25, "segregation_energy_eV": {"r2SCAN": 0.002}, "r2SCAN": {"without_the_guest": {"stacking": "cubic", "neighbours_ang": "4 As at 2.456"}, "neighbours_ang": "4 As at 2.295", "move_off_the_site_ang": 0.0, "bader_charge_e": 1.5, "gap_on_a_mesh_that_misses_the_band_edges_eV": 1.69}}, {"height_ang": -12.71, "role": "the reference", "stands_at_eV": 0.0, "r2SCAN": {"without_the_guest": {"stacking": "cubic", "neighbours_ang": "4 As at 2.456"}, "neighbours_ang": "4 As at 2.294", "move_off_the_site_ang": 0.0, "bader_charge_e": 1.5, "gap_on_a_mesh_that_misses_the_band_edges_eV": 1.7}}], "clean_fault_r2SCAN": {"energy_mJ_per_m2": 51.6, "expansion_along_the_normal_ang": 0.034, "volume_for_each_site_ang3": 22.84}, "perfect_crystal_r2SCAN": {"space_group": "F-43m (216)", "unstrained_cell_to_which_the_indices_refer": {"a_ang": 5.672, "b_ang": 5.672, "c_ang": 5.672, "alpha": 90.0, "beta": 90.0, "gamma": 90.0}, "bulk_modulus_at_fixed_shape_and_sites_GPa": 74, "unstrained_gap_on_its_own_denser_mesh_eV": 0.98}, "structures_r2SCAN": {"about": "The atoms are those nearest the guest, in Å from it, with z along the fault's normal.", "cell_ang": [[12.032, -6.947, 0.0], [0.0, 13.893, 0.0], [0.0, 0.0, 26.231]], "at_a_height_of_0.41_ang": ["Be 0.000 0.000 0.000", "As -1.874 -1.081 -0.769", "As 1.874 -1.081 -0.770", "As 0.000 2.164 -0.770", "As -0.001 0.000 2.313", "Ga 1.957 3.434 -0.016", "Ga 3.952 -0.021 -0.016", "Ga -1.995 -3.412 -0.016", "Ga 1.994 -3.411 -0.016", "Ga -3.953 -0.021 -0.016", "Ga -1.958 3.434 -0.016", "Ga -1.990 -1.148 -3.222", "Ga 1.990 -1.148 -3.223", "Ga 0.000 2.299 -3.223", "Ga 1.956 -1.129 3.256", "Ga -1.956 -1.129 3.257", "Ga 0.000 2.259 3.256", "As 0.000 0.001 -4.109"], "at_the_reference": ["Be 0.000 0.000 0.000", "As 1.874 1.082 -0.760", "As -0.001 0.000 2.294", "As -0.002 -2.165 -0.760", "As -1.876 1.082 -0.759", "Ga 1.993 1.152 -3.202", "Ga -0.001 -2.303 -3.202", "Ga -1.996 1.152 -3.201", "Ga 1.955 -1.129 3.235", "Ga -0.001 2.259 3.234", "Ga -1.957 -1.130 3.234", "Ga 3.952 0.023 -0.017", "Ga 1.995 3.412 -0.017", "Ga 1.955 -3.435 -0.018", "Ga -1.958 -3.435 -0.017", "Ga -1.998 3.412 -0.018", "Ga -3.955 0.023 -0.018"]}, "run_times": ["r²SCAN relaxation of the perfect crystal, in VASP (2 atoms): 119 s on 16 vCPUs (AMD EPYC).", "r²SCAN relaxation of a fault, with single points of it and of the perfect crystal, in VASP, 2 runs (16 to 28 atoms): 490 to 1,175 s each on 32 vCPUs (AMD EPYC).", "a search of a guest's sites and forms on the learned potential PET-MAD (192 atoms): 57 s on 16 vCPUs (Intel Xeon).", "r²SCAN runs of the wide cell without a guest, in VASP, 2 runs (192 atoms): 553 to 1,644 s each on 32 vCPUs (AMD EPYC).", "r²SCAN relaxation and single point of a guest at one site, in VASP, 5 runs (192 atoms): 1,670 to 2,940 s each on 32 vCPUs (AMD EPYC).", "HSE06 single points on r²SCAN's structures, in VASP, 4 runs (192 atoms): 2,369 to 3,276 s each on 32 vCPUs (AMD EPYC).", "PBEsol search for the perfect crystal's volume, in VASP (2 atoms): 22 s on 16 vCPUs (Intel Xeon).", "PBEsol single points on r²SCAN's structures, in VASP, 4 runs (192 atoms): 161 to 326 s each on 32 vCPUs (AMD EPYC, Intel Xeon)."]}